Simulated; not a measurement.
{"property": "ideal tensile strength", "host": "Cu", "host_structure": "fcc", "load": "tension along [1 1 0]", "guest": "Te on 1 of 16 Cu sites", "cell": "Cu15Te", "series": ["The ideal strength of fcc Cu in tension along [1 1 0], with a guest on 1 of 16 Cu sites", "The ideal strength of fcc Cu in tension along [1 1 0], by its share of Te on Cu sites"], "definition": "The crystal is stretched along [1 1 0], which is z, with its atoms and the other five stresses relaxed. The x axis is along [0 0 1]. The guests form an ordered, neutral superlattice, whether or not so much would dissolve. Its planes of guests can set the peak, so a random solution's strength may be quite different. The ideal strength is the first peak of the true stress against the engineering strain, along a path that keeps the cell's periodicity and the symmetry that the load leaves. It is an upper bound for a crystal with no defects, and real ones usually fail far below it.", "method": "r²SCAN, PBEsol and RPBE each relaxed the crystal and followed its own path, in VASP 6.6.1 (a patched build), in a cell of 16 atoms with 729 k-points and Methfessel–Paxton smearing of 0.5 eV. All values are from plane waves to 600 eV and the PAW datasets Cu_GW and Te. Stresses were corrected for the basis's Pulay stress. An optimiser of ours relaxed whatever the load's symmetry leaves free, until what was left should change the stress by about 1% or 0.02 GPa, though a point, even the peak, can be some 6% high where the crystal is about to give way. The highest point was then nudged, within that symmetry, and relaxed again more tightly. A fall of under 2% or 0.12 GPa isn't counted as a peak. The peak is the highest calculated point, so its strain can be off by half a step, and its stress can be about 2% low. The runs had no spin. With no load, the cell was also relaxed from a shake, which found nothing over 0.015 eV lower. The pure host's path, on its own usual k-mesh, was tested near its highest stress, and further back if it was unstable there. The test took the phonons by finite displacements (Phonopy), at the 32 wavevectors of a supercell of 32 atoms with 288 k-points, and long waves in every direction from the elastic constants under that stress. It misses instabilities at other wavevectors, and any that has healed by that strain. Wavevectors are in the conventional cell's reciprocal vectors. There is no spin–orbit coupling, zero-point motion or temperature.", "known_errors": "Values of this sort haven't been checked against measurements. In a sample of cases, a finer k-mesh with less smearing moved most peaks by under 1%, but several metals' by up to 7%. Where a curve pauses, the mesh can also decide whether that pause counts as the first peak, and so change the value severalfold. Single points in a second code, our DFT code, on the same structures gave most peak stresses within 2%, and all over 1 GPa within 6%. A metal's first slope is less certain than its peak. In tests of a metal with a guest, the finer mesh moved changes from the pure host of under 20% by up to 2 percentage points, so a smaller change means little.", "peak_stress_GPa": {"r2SCAN": 3.65, "PBEsol": 3.91, "RPBE": 3.14}, "agreement": "The methods span 0.77 GPa, or 22% of their mean size.", "strain_at_the_peak_percent": {"r2SCAN": 7.5, "PBEsol": 7.5, "RPBE": 7.5}, "how_the_path_ends": {"r2SCAN, PBEsol and RPBE": "The stress passes through a smooth peak."}, "earlier_instability": "Whether a distortion that the path forbids sets in earlier wasn't tested. In r²SCAN, in the pure host, no tested phonon or long wave is clearly unstable at a strain of 6.2%, where the stress is 98% of its highest.", "pure_host_peak_stress_on_the_same_k_points_GPa": {"r2SCAN": 5.43, "PBEsol": 5.67, "RPBE": 4.43}, "change_from_the_pure_host_percent": {"r2SCAN": -32.8, "PBEsol": -31.1, "RPBE": -29.1}, "agreement_on_the_change": "The methods agree on the sign. They span 3.7 percentage points, or 12% of their mean size.", "unstrained_crystal": {"space_group": "Im-3m (229)", "conventional_cell_to_which_the_indices_refer_as_a_mean_over_the_supercell": {"r2SCAN": {"a_ang": 3.659}, "PBEsol": {"a_ang": 3.643}, "RPBE": {"a_ang": 3.757}}, "volume_that_the_guest_adds_good_to_about_1_r2SCAN_ang3": 13.5, "structure_r2SCAN": {"cell_ang": [[3.659, 0.0, 5.175], [3.659, -5.175, 0.0], [3.659, 5.175, 0.0]], "atoms_ang": ["Cu 1.892 1.338 1.338", "Cu 3.659 2.588 2.588", "Cu 5.427 3.837 3.837", "Cu 1.892 -1.338 1.338", "Cu 3.659 0.000 2.500", "Cu 5.551 1.338 3.837", "Cu 3.659 2.500 0.000", "Cu 3.659 -2.588 2.588", "Cu 5.551 -1.338 3.837", "Cu 3.659 0.000 0.000", "Cu 5.427 1.338 1.338", "Cu 5.427 -3.837 3.837", "Cu 3.659 -2.500 0.000", "Cu 5.427 -1.338 1.338", "Cu 7.319 0.000 2.675", "Te 0.000 0.000 0.000"]}}, "path_r2SCAN": {"columns": ["strain_percent", "stress_GPa", "energy_meV_per_atom", "volume_change_percent", "strain_along_x_percent", "strain_along_y_percent", "the_Cu–Cu_bond_that_stretches_most_ang"], "rows": ["0.0 | 0.02 | 0.0 | 0.0 | 0.0 | 0.0 | 2.5", "1.0 | 1.04 | 0.4 | 0.2 | -0.9 | 0.2 | 2.53", "2.5 | 2.33 | 2.4 | 0.6 | -2.3 | 0.4 | 2.575", "5.0 | 3.39 | 7.8 | 1.0 | -4.8 | 1.0 | 2.659", "6.2 | 3.57 | 11.0 | 1.1 | -6.1 | 1.4 | 2.704", "7.5 | 3.65 | 14.3 | 1.2 | -7.5 | 1.7 | 2.749", "8.8 | 3.64 | 17.5 | 1.2 | -8.8 | 2.1 | 2.795", "10.0 | 3.4 | 20.7 | 1.2 | -10.3 | 2.6 | 2.842"]}, "path_PBEsol_strain_percent_and_stress_GPa": "0.0 0.02; 1.0 1.12; 2.5 2.43; 5.0 3.62; 6.2 3.84; 7.5 3.91; 8.8 3.81; 10.0 3.6", "path_RPBE_strain_percent_and_stress_GPa": "0.0 0.0; 1.0 0.87; 2.5 1.9; 5.0 2.86; 6.2 3.08; 7.5 3.14; 8.8 3.07; 10.0 2.92", "at_the_highest_stress_r2SCAN": {"space_group": "Fmmm (69)", "stresses_xx_yy_zz_yz_xz_xy_GPa_tension_positive": [-0.02, -0.03, 3.65, 0.0, 0.0, 0.0], "bonds_in_the_cell_with_their_lengths_unstrained_and_here_ang": ["2 Cu–Cu: 2.50 to 2.75", "4 Cu–Cu: 2.68 to 2.92", "4 Cu–Cu: 2.59 to 2.78", "4 Cu–Cu: 2.50 to 2.65", "2 Cu–Te: 2.68 to 2.81", "2 Cu–Cu: 2.50 to 2.57", "4 Cu–Cu: 2.50 to 2.55", "8 more sets", "8 Cu–Cu: 2.59 to 2.55", "8 Cu–Cu: 2.50 to 2.44", "8 Cu–Cu: 2.68 to 2.61"], "structure": {"cell_ang": [[3.385, 0.0, 5.563], [3.385, -5.265, 0.0], [3.385, 5.265, 0.0]], "atoms_ang": ["Cu 1.771 1.358 1.461", "Cu 3.385 2.632 2.782", "Cu 4.999 3.907 4.102", "Cu 1.771 -1.358 1.461", "Cu 3.385 0.000 2.749", "Cu 5.156 1.358 4.102", "Cu 3.385 2.574 0.000", "Cu 3.385 -2.632 2.782", "Cu 5.156 -1.358 4.102", "Cu 3.385 0.000 0.000", "Cu 4.999 1.358 1.461", "Cu 4.999 -3.907 4.102", "Cu 3.385 -2.574 0.000", "Cu 4.999 -1.358 1.461", "Cu 6.770 0.000 2.814", "Te 0.000 0.000 0.000"]}}, "run_times": ["r²SCAN relaxation of the crystal, in VASP, 2 runs (1 atoms): 19 to 227 s each on 16 vCPUs (AMD EPYC).", "r²SCAN relaxations of the crystal with its guest, in VASP (16 atoms): 2,000 s on 32 vCPUs (AMD EPYC).", "r²SCAN relaxations along the path, in VASP, 4 runs (16 atoms): 1,256 to 2,048 s each on 32 vCPUs (AMD EPYC, Intel Xeon).", "r²SCAN relaxations along the path, in VASP, 3 runs (1 atoms): 494 to 1,448 s each on 16 vCPUs (AMD EPYC).", "r²SCAN phonons and stiffness of the unstrained crystal, in VASP (32 atoms): 7,975 s on 32 vCPUs (AMD EPYC).", "r²SCAN phonons and stiffness of the strained crystal, in VASP (32 atoms): 3,327 s on 32 vCPUs (AMD EPYC).", "PBEsol relaxation of the crystal, in VASP (16 atoms): 298 s on 32 vCPUs (Intel Xeon).", "PBEsol relaxations along the path, in VASP, 3 runs (16 atoms): 1,076 to 1,957 s each on 32 vCPUs (AMD EPYC, Intel Xeon).", "PBEsol relaxation of the crystal, in VASP (1 atoms): 31 s on 16 vCPUs (AMD EPYC).", "PBEsol relaxations along the path, in VASP (1 atoms): 369 s on 16 vCPUs (AMD EPYC).", "RPBE relaxation of the crystal, in VASP (16 atoms): 495 s on 32 vCPUs (AMD EPYC).", "RPBE relaxations along the path, in VASP, 3 runs (16 atoms): 934 to 1,473 s each on 32 vCPUs (AMD EPYC, Intel Xeon).", "RPBE relaxation of the crystal, in VASP (1 atoms): 19 s on 16 vCPUs (AMD EPYC).", "RPBE relaxations along the path, in VASP (1 atoms): 271 s on 16 vCPUs (AMD EPYC)."]}